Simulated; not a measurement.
{"formula": "Ac2O2Se", "space_group": "P-3m1", "property": "phonon spectrum", "method": {"name": "harmonic phonons by finite displacements in r²SCAN", "program": "The DFT code for the forces and phonopy 4.13 for the interpolation, with our own scripts for the force constants and sums", "known_error": "In our tests of r²SCAN on insulators without moments, the highest optical frequency at Γ, without any longitudinal shift, was typically 1.3% from the measured one (91 crystals) and the entropy at 298 K 1.2% (62), with nine in ten within about 6 and 4%, but one soft polar mode was 30% too low."}, "notes": ["The force constants are from frozen waves at 8 distinct wavevectors, on a superlattice that is at least 14 Å across.", "The LO–TO splitting is from Born charges and ε∞ found by perturbation theory with r²SCAN.", "The optical frequencies at Γ are without the shift of the longitudinal modes.", "The sums over the modes are given whether or not the crystal survives to each temperature, and leave out anharmonicity and thermal expansion.", "An instability between the calculated wavevectors could be missed, as could a weak one to a uniform strain.", "The Debye temperature is that of a Debye spectrum with the same mean frequency, and can lie far from the usual one, which rests on the sound waves.", "The dispersion's lines are in the reciprocal axes of the conventional cell, and run from Γ up to the wave that doubles the primitive cell. A point with * is interpolated, which is least sure for the lowest branches, and can make a real mode imaginary. At ζ = 0 the longitudinal modes have their shift for that direction.", "The vibrations are calculated without spin–orbit coupling, which can shift them with such heavy atoms.", "The remaining notes are on the crystal's structure and ground state.", "The gap in r²SCAN is typically 20 to 30% too narrow, by our tests.", "With spin–orbit coupling a gap in r²SCAN is usually too narrow, so it needn't be nearer the real one than the gap without."], "caution": "The crystal's structure or ground state is in some doubt; see the notes after the results.", "structure": {"cell": {"a": 4.244, "c": 7.423}, "sites": [["Ac", "2d", "1/3", "2/3", 0.2869], ["O", "2d", "1/3", "2/3", 0.6232], ["Se", "1a", 0, 0, 0]], "relaxed_in": "r²SCAN", "starting_structure": "a guess, made by putting other elements into another crystal's structure, and relaxing or resizing it with learned potentials"}, "values": {"has_imaginary_modes": false, "highest_frequency_cm-1": 496, "optical_frequencies_at_gamma_cm-1": [79, 79, 119, 119, 145, 153, 270, 270, 319, 319, 365, 374], "highest_longitudinal_frequency_at_gamma_cm-1": 495, "frequencies_at_zone_boundary_cm-1": {"A": [47, 47, 62, 62, 79, 112, 120, 120, 199, 273, 273, 316, 316, 364, 496], "L": [65, 74, 94, 97, 123, 128, 137, 145, 157, 230, 284, 298, 320, 408, 427], "M": [71, 88, 90, 96, 125, 128, 139, 140, 147, 230, 288, 292, 320, 396, 438]}, "dispersion_cm-1": {"(ζ, 0, 0)": {"ζ = 0": [0, 0, 0, 79, 79, 119, 136, 145, 153, 270, 319, 319, 365, 374, 412], "ζ = 1/8*": [25, 28, 47, 81, 89, 120, 135, 143, 150, 266, 307, 318, 355, 384, 416], "ζ = 1/4": [47, 54, 85, 88, 109, 122, 131, 139, 146, 250, 289, 320, 334, 397, 423], "ζ = 3/8*": [64, 75, 87, 105, 124, 124, 130, 140, 146, 234, 281, 311, 321, 399, 433], "ζ = 1/2": [71, 88, 90, 96, 125, 128, 139, 140, 147, 230, 288, 292, 320, 396, 438]}, "(ζ, ζ, 0)": {"ζ = 0": [0, 0, 0, 79, 79, 119, 136, 145, 153, 270, 319, 319, 365, 374, 412], "ζ = 1/6*": [54, 64, 90, 96, 110, 126, 128, 139, 145, 250, 284, 313, 332, 407, 416], "ζ = 1/4": [74, 86, 92, 117, 121, 130, 134, 140, 140, 226, 278, 297, 333, 413, 418], "ζ = 1/3*": [86, 86, 94, 124, 129, 129, 137, 137, 139, 215, 283, 283, 337, 417, 417], "ζ = 1/2": [71, 88, 90, 96, 125, 128, 139, 140, 147, 230, 288, 292, 320, 396, 438]}, "(0, 0, ζ)": {"ζ = 0": [0, 0, 0, 79, 79, 119, 119, 153, 188, 270, 270, 319, 319, 365, 495], "ζ = 1/8*": [15, 15, 24, 78, 78, 119, 119, 148, 190, 270, 270, 319, 319, 365, 495], "ζ = 1/4*": [28, 28, 47, 73, 73, 119, 119, 136, 195, 271, 271, 318, 318, 364, 496], "ζ = 3/8*": [41, 41, 67, 67, 68, 119, 119, 121, 198, 272, 272, 317, 317, 364, 496], "ζ = 1/2": [47, 47, 62, 62, 79, 112, 120, 120, 199, 273, 273, 316, 316, 364, 496]}}, "density_of_states": {"bin_width_cm-1": 25, "percent_of_modes": [0, 2, 8, 14, 11, 22, 1, 0, 1, 4, 2, 9, 7, 4, 0, 2, 7, 4, 0, 0]}, "mean_frequency_cm-1": 197, "mean_frequency_by_element_cm-1": {"Ac": 104, "O": 325, "Se": 130}, "debye_temperature_of_the_mean_frequency_K": 379, "widest_gap_cm-1": 13, "branch_groups": [{"branches": 9, "range_cm-1": [0, 199], "kinetic_energy_percent": {"Ac": 65, "Se": 33}}, {"branches": 6, "range_cm-1": [212, 496], "kinetic_energy_percent": {"O": 97}}], "zero_point_energy_meV_per_atom": 36.7, "vibrational_free_energy_meV_per_atom": {"50 K": 36, "100 K": 32, "200 K": 14, "298 K": -15, "600 K": -144, "1000 K": -374}, "vibrational_entropy_J_per_K_mol_atoms": {"50 K": 3.8, "100 K": 11.3, "200 K": 23.5, "298 K": 32.2, "600 K": 48.7, "1000 K": 61.3}, "isochoric_heat_capacity_J_per_K_mol_atoms": {"50 K": 7.4, "100 K": 14.4, "200 K": 20.5, "298 K": 22.7, "600 K": 24.3, "1000 K": 24.7}, "isochoric_specific_heat_at_298_K_J_per_g_K": 0.201, "mean_on_site_force_constant_N_per_m": {"Ac": 172, "O": 105, "Se": 84}, "rms_displacement_along_one_axis_at_298_K_Å": {"Ac": 0.071, "O": 0.089, "Se": 0.085}, "rms_displacement_along_one_axis_at_0_K_Å": {"Ac": 0.029, "O": 0.06, "Se": 0.042}, "rms_displacement_by_axis_at_298_K_Å": {"Ac": {"c": 0.07, "perpendicular to c": 0.071}, "O": {"c": 0.085, "perpendicular to c": 0.091}, "Se": {"c": 0.079, "perpendicular to c": 0.088}}}, "ground_state": {"method": "r²SCAN", "program": "dft", "energy_above_hull_meV_per_atom": 8, "magnetic_order": "none"}, "notes_on_the_results": {"notes": ["The zone's boundary is listed only where a wave doubles the cell. The softest mode there has 95% of its kinetic energy on Ac, and moves the atoms mostly perpendicular to c. Ac moves furthest.", "The remaining notes are on the crystal's structure and ground state.", "The crystal lies 8 meV per atom above another structure of this formula, one from our own calculations in space group I4/mmm."]}, "run_times": {"this_property": ["r²SCAN single point, 22 runs: from 7 s (5 atoms, 192 k-points) to 76 s (10 atoms, 96 k-points) on 4 vCPUs, summing to 18 min.", "r²SCAN single point, 19 runs (20 atoms, 48 k-points): 26 s to 1.7 min each on 16 vCPUs, summing to 12 min.", "r²SCAN DFPT permittivity and Born charges with their ground state (5 atoms, 196 k-points, 256-point k-mesh for the field's response in a reduced basis, 864-point k-mesh for the sum of the electric susceptibility): 3.6 min on 4 vCPUs (Intel Xeon).", "phonopy, phonon spectrum and thermal properties from given force constants (5 atoms): 2 s on 4 vCPUs (Intel Xeon).", "phonopy, phonon density of states from given force constants (5 atoms): 1 s on 4 vCPUs (Intel Xeon).", "phonopy, phonon dispersion from given force constants (5 atoms): 1 s on 4 vCPUs (Intel Xeon).", "Together these used 4.7 vCPU-hours."]}}